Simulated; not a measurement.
{"material": "amorphous Ge₂₀Sb₁₁Te₃₅.₉Se₃₃.₁", "family": "chalcogenide glasses", "design": {"Ge": 20, "As": 0, "Sb": 11, "Si": 0, "Ga": 0, "chalcogens": {"Te": 52, "Se": 48}}, "nominal_atomic_percent": {"Ge": 20, "Sb": 11, "Te": 35.88, "Se": 33.12}, "method": "One small cell of this glass, which a learned potential quenched from the melt. r²SCAN-D3 in the DFT code relaxed the atoms without spin, in a cell whose volume the potential had set, and HSE06 was run on the result. A gap lies between a cell's highest filled and lowest empty levels at Γ. The gap without tail states leaves about four orbitals per hundred atoms out of each band. The formation energy is from the elements' crystals, with no correction. The quench is many orders of magnitude faster than any real melt's, and the glass has no hydrogen or pores, so a deposited film may be denser or lighter. This composition may crystallise or unmix when it is really melted. In tests r²SCAN-D3 lowered the potential's resting cells by 20 to 75 meV/atom, so the potential's structures are approximate.", "check_against_measurements": "None of these values has been checked against measurements.", "atoms_in_the_cell": {"Ge": 16, "Sb": 10, "Se": 27, "Te": 29}, "shows_crystalline_order": false, "formation_energy_ev_per_atom": -0.074, "r2scan_gap_ev": 0.781, "r2scan_gap_without_tail_states_ev": 1.289, "hse06_gap_ev": 1.143, "hse06_gap_without_tail_states_ev": 1.69, "relaxation": {"converged": true, "steps": 22, "energy_change_ev": -2.272, "largest_force_left_ev_per_angstrom": 0.03}, "structure_from_the_learned_potential": {"cubic_cell_side_angstrom": 14.0, "positions_angstrom": {"Ge": [[13.744, 10.406, 5.182], [4.281, 9.109, 7.713], [12.238, 13.805, 11.431], [9.007, 12.765, 12.604], [1.392, 1.24, 3.902], [5.323, 5.779, 6.007], [8.3, 1.045, 6.317], [2.376, 12.521, 2.868], [8.998, 13.646, 2.987], [1.621, 4.057, 6.495], [7.218, 13.891, 13.914], [11.714, 6.226, 11.825], [3.294, 12.404, 9.03], [11.362, 13.105, 5.707], [1.296, 7.174, 8.507], [3.356, 7.299, 13.909]], "Sb": [[9.418, 6.691, 6.743], [11.801, 2.502, 13.754], [1.454, 0.856, 10.534], [5.883, 7.115, 10.926], [11.946, 9.532, 8.66], [12.359, 4.34, 4.861], [0.534, 8.141, 2.333], [7.164, 2.502, 11.05], [6.518, 12.205, 7.801], [6.128, 2.393, 3.783]], "Se": [[13.491, 0.563, 13.323], [5.67, 6.97, 13.533], [11.186, 0.304, 3.618], [6.568, 9.38, 7.505], [9.989, 0.642, 11.468], [11.219, 6.549, 3.853], [12.284, 11.456, 11.599], [2.768, 6.753, 2.116], [3.341, 13.978, 4.515], [8.321, 10.978, 11.167], [0.692, 5.563, 4.91], [13.609, 12.46, 6.41], [6.543, 6.473, 4.065], [5.338, 12.072, 10.111], [2.908, 0.656, 8.376], [8.273, 3.083, 5.087], [9.812, 8.078, 8.93], [3.019, 11.047, 7.088], [13.139, 0.612, 9.393], [5.641, 1.198, 12.685], [7.455, 13.371, 4.801], [3.48, 7.332, 6.282], [0.21, 13.51, 2.741], [10.473, 0.686, 7.274], [8.397, 1.379, 1.426], [6.693, 1.002, 8.021], [1.317, 4.719, 8.759]], "Te": [[12.796, 3.872, 11.521], [3.152, 9.876, 13.652], [4.196, 3.4, 5.927], [13.411, 7.916, 10.561], [9.159, 5.925, 11.142], [5.843, 12.218, 1.342], [3.373, 13.246, 0.531], [3.422, 8.467, 10.127], [10.148, 10.777, 5.682], [13.294, 8.144, 6.568], [0.47, 9.857, 0.087], [10.149, 5.613, 1.688], [8.802, 11.209, 2.003], [9.133, 11.881, 8.933], [7.067, 5.57, 7.951], [2.1, 10.044, 3.927], [5.84, 4.779, 2.307], [3.324, 3.7, 12.682], [8.447, 4.075, 13.089], [11.659, 7.358, 0.189], [1.536, 12.044, 10.862], [4.939, 4.364, 10.416], [1.708, 5.938, 12.407], [13.496, 3.867, 1.702], [2.033, 2.883, 1.943], [11.777, 10.28, 3.446], [11.32, 4.757, 7.504], [10.898, 11.567, 13.96], [0.119, 1.903, 6.122]]}}, "structure_relaxed_by_dft": {"cubic_cell_side_angstrom": 14.0, "positions_angstrom": {"Ge": [[13.207, 10.142, 5.204], [4.368, 9.085, 7.667], [12.338, 0.053, 11.651], [9.128, 12.715, 12.627], [1.545, 1.068, 3.636], [5.536, 5.764, 6.072], [8.084, 1.131, 6.228], [2.732, 12.436, 2.491], [8.769, 13.471, 2.923], [1.874, 3.796, 6.299], [7.235, 13.884, 13.69], [11.551, 6.39, 12.056], [3.353, 12.267, 8.906], [10.99, 12.864, 5.624], [1.635, 6.745, 7.905], [3.405, 7.615, 13.902]], "Sb": [[9.633, 6.779, 6.966], [11.786, 2.718, 0.008], [1.602, 0.486, 10.691], [5.889, 7.216, 10.837], [11.75, 9.635, 9.076], [12.356, 4.206, 5.091], [0.636, 7.692, 2.425], [7.671, 2.879, 10.987], [6.602, 12.124, 7.813], [6.259, 2.442, 3.362]], "Se": [[13.484, 0.817, 13.589], [5.73, 7.449, 13.416], [11.002, 13.983, 3.507], [6.659, 9.24, 7.63], [10.036, 0.706, 11.608], [11.321, 6.494, 4.177], [12.472, 11.737, 11.862], [3.152, 7.072, 2.21], [3.641, 0.2, 4.155], [8.492, 10.926, 11.187], [0.672, 5.547, 5.213], [13.154, 12.234, 6.4], [6.904, 6.473, 4.236], [5.37, 11.862, 10.064], [3.088, 0.601, 8.552], [8.254, 3.111, 4.908], [9.502, 8.305, 9.124], [3.323, 11.069, 6.821], [13.225, 1.015, 9.688], [6.02, 1.246, 12.173], [7.197, 13.493, 4.716], [3.638, 7.299, 6.134], [0.366, 13.273, 2.756], [10.245, 0.525, 7.143], [8.29, 1.309, 1.401], [6.601, 1.111, 7.981], [1.949, 4.386, 8.572]], "Te": [[12.509, 4.031, 11.637], [2.804, 10.119, 13.639], [4.476, 3.365, 5.776], [13.232, 7.732, 10.592], [9.007, 6.319, 11.252], [5.505, 12.231, 0.588], [3.203, 13.734, 0.08], [3.25, 8.172, 9.908], [9.669, 10.622, 5.587], [12.729, 8.18, 6.867], [0.222, 9.319, 0.145], [10.264, 5.587, 2.023], [8.436, 11.207, 1.768], [9.131, 12.25, 9.07], [7.184, 5.47, 8.049], [1.538, 9.654, 4.238], [6.161, 5.053, 2.264], [3.716, 3.758, 12.96], [8.443, 4.375, 13.225], [11.229, 7.613, 0.371], [1.325, 11.678, 10.333], [5.131, 4.404, 10.558], [1.951, 5.832, 12.614], [13.436, 4.11, 1.895], [2.004, 3.141, 2.083], [11.312, 10.093, 3.434], [11.251, 4.631, 7.761], [10.897, 11.644, 0.136], [0.438, 1.693, 5.96]]}}, "run_times": ["a learned potential's quench at 0.5 K/ps in LAMMPS, 4 melts to a run, 4 runs (399 to 401 atoms): 4,671 to 7,175 s each on 4 vCPUs (AMD EPYC, Intel Xeon).", "a learned potential's quench of 6 small cells in LAMMPS (78 atoms): 210 s on 4 vCPUs (AMD EPYC).", "r²SCAN-D3 relaxation, 6 runs (78 to 82 atoms): 235 to 442 s each on 16 vCPUs (Intel Xeon).", "r²SCAN-D3 single point, 6 runs (78 to 82 atoms): 13 to 33 s each on 16 vCPUs (Intel Xeon).", "HSE06 single point, 6 runs (78 to 82 atoms): 53 to 115 s each on 16 vCPUs (Intel Xeon)."]}